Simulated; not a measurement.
{"series": "Adsorption of TaCl5 on H-ended (100) faces", "what_changes": "the semiconductor", "about": "These values are gathered from the members' own records, and the series may have further members that aren't given here. A pair of members is compared in the methods that have both. The methods disagree on it if two put it in opposite orders, each by more than any stated margin, and it's otherwise too close to tell if one is within that margin. Signs are counted likewise. A percentage is null where the mean size is within the margin. Agreement between methods doesn't show that they're right.", "quantities": [{"quantity": "adsorption energy, in eV", "methods_and_checks": ["Plane-wave PAW DFT, with one adsorbate in a periodic slab's cell. A learned potential proposed the poses, r²SCAN+rVV10 relaxed the best, and the other functionals took its lowest structure, which they relaxed again on metals and left as it was elsewhere, so another form may be lower in them. Each value is for the lowest structure found in which the adsorbate stays whole, counted from the clean slab and the free adsorbate, and is negative for binding. A member that reacted in every start, or in effect in its lowest structure, is missing. Reactions weren't searched for and no barrier was calculated, so a member with no remark on a lower product may be only metastable too. Members can also differ in their cell, as each one's coverage shows, and unlike surfaces in their slab's thickness and in how fully they're ended."], "members": [{"member": "Si(100)-(2×1), with one H on each dimer atom", "note": "0.8 per nm²; Ta bonded to the surface's H at 2.02 Å; its class is unchecked against measurements", "r²SCAN+rVV10": -0.75, "rev-vdW-DF2": -0.71, "RPBE-D3": -0.71, "HSE06-D3": -1.0, "ωB97M-V": -0.86}, {"member": "Si₀.₅Ge₀.₅(100)-(2×1), with one H on each dimer atom", "note": "0.8 per nm²; Ta bonded to the surface's H at 1.99 Å; its class is unchecked against measurements", "r²SCAN+rVV10": -0.81, "rev-vdW-DF2": -0.76, "RPBE-D3": -0.79, "HSE06-D3": -1.06, "ωB97M-V": -0.89}, {"member": "Ge(100)-(2×1), with one H on each dimer atom", "note": "0.8 per nm²; Ta bonded to the surface's H at 1.99 Å; its class is unchecked against measurements", "r²SCAN+rVV10": -0.83, "rev-vdW-DF2": -0.75, "RPBE-D3": -0.82, "HSE06-D3": -1.09, "ωB97M-V": -0.91}], "agreement": {"margin": 0.05, "all methods": {"on_each_member's_sign": {"agree": 3, "disagree": 0}, "on_each_pair's_order": {"agree": 0, "disagree": 0, "too_close_to_tell": 3}}, "rev-vdW-DF2 against r²SCAN+rVV10": {"on_each_member's_sign": {"agree": 3, "disagree": 0}, "on_each_pair's_order": {"agree": 0, "disagree": 0, "too_close_to_tell": 3}, "mean_difference": 0.0567, "mean_absolute_difference_as_percent_of_the_mean_size": 7.1, "mean_absolute_difference_in_changes_between_members_as_percent_of_their_mean_size": 50.0}, "RPBE-D3 against r²SCAN+rVV10": {"on_each_member's_sign": {"agree": 3, "disagree": 0}, "on_each_pair's_order": {"agree": 2, "disagree": 0, "too_close_to_tell": 1}, "mean_difference": 0.0233, "mean_absolute_difference_as_percent_of_the_mean_size": 2.9, "mean_absolute_difference_in_changes_between_members_as_percent_of_their_mean_size": 37.5}, "HSE06-D3 against r²SCAN+rVV10": {"on_each_member's_sign": {"agree": 3, "disagree": 0}, "on_each_pair's_order": {"agree": 2, "disagree": 0, "too_close_to_tell": 1}, "mean_difference": -0.253, "mean_absolute_difference_as_percent_of_the_mean_size": 31.8, "mean_absolute_difference_in_changes_between_members_as_percent_of_their_mean_size": 12.5}, "ωB97M-V against r²SCAN+rVV10": {"on_each_member's_sign": {"agree": 3, "disagree": 0}, "on_each_pair's_order": {"agree": 0, "disagree": 0, "too_close_to_tell": 3}, "mean_difference": -0.09, "mean_absolute_difference_as_percent_of_the_mean_size": 11.3, "mean_absolute_difference_in_changes_between_members_as_percent_of_their_mean_size": 37.5}}}]}